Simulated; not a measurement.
{"formula": "YGeF7", "space_group": "P2_1/c", "property": "lattice thermal conductivity", "of": {"temperature_K": 300}, "method": {"name": "the phonons' Boltzmann equation with three-phonon, four-phonon and isotope scattering, and wave-like tunnelling between branches, on forces from r²SCAN", "program": "The DFT code, phono3py 4.13 and FourPhonon 1.3, with our own scripts for the force constants", "known_error": "In our test of r²SCAN near 300 K on 44 crystals that are bonded in three dimensions, it lay typically 13% above single crystals' measured values and 50% above polycrystals', and one in ten was off by a factor of 2."}, "notes": ["The crystal is taken as perfectly ordered, and any mixing of its elements on one kind of site, as in a solid solution, would usually lower the conductivity, and greatly if their masses differ widely.", "The conductivity is a mean over directions, for the perfect lattice as it is at 0 K, whether or not that survives to this temperature.", "The force constants were fitted to the forces in 70 randomly displaced supercells, with Born charges found by perturbation theory with r²SCAN.", "The strongest bonds set the cubic forces' share, which says little of a loosely held atom.", "The carriers' medians are weighted by the heat that each mode carries, and that of the free path needn't be the product of the other two. These medians follow whichever modes still carry the heat, so more scattering can raise them.", "Branches are counted from the lowest at each wavevector.", "The phonons' mesh has 135 wavevectors, and a listed mode's share of the heat is that of all its equivalent wavevectors together. The modes nearest Γ also stand for the longer waves that the mesh misses, so their shares, and those of the lowest frequencies, depend on the mesh.", "Tunnelling between branches is in the conductivity, and is left out of the shares of the heat and of the medians.", "An element's sites are numbered in the order in which the structure lists them.", "Wavevectors q are in the reciprocal axes of the conventional cell.", "The remaining notes are on the crystal's structure and ground state.", "The gap of a halide in r²SCAN is typically 25 to 35% too narrow, by our tests."], "caution": "The crystal's structure or ground state is in some doubt; see the notes after the results.", "structure": {"cell": {"a": 8.625, "b": 5.324, "c": 11.562, "beta": 118.06}, "sites": [["Y", "4e", 0.189, 0.2391, 0.2636], ["Ge", "4e", 0.2746, 0.7423, 0.0428], ["F", "4e", 0.0352, 0.606, 0.7258], ["F", "4e", 0.0394, 0.7383, 0.9526], ["F", "4e", 0.2612, 0.5531, 0.1678], ["F", "4e", 0.2724, 0.0182, 0.1315], ["F", "4e", 0.2827, 0.042, 0.4604], ["F", "4e", 0.2923, 0.5665, 0.4217], ["F", "4e", 0.4904, 0.2301, 0.3635]], "relaxed_in": "r²SCAN", "starting_structure": "a guess, made by putting other elements into another crystal's structure, and relaxing or resizing it with learned potentials"}, "values": {"conductivity_W_per_m_K": 3.2, "conductivity_by_axis_W_per_m_K": {"a": 3.2, "b": 3.1, "c": 3.2}, "principal_conductivities_W_per_m_K": [3.1, 3.1, 3.3], "isotopically_pure_conductivity_W_per_m_K": 3.2, "conductivity_in_100_nm_grains_W_per_m_K": 2.4, "conductivity_by_axis_within_one_100_nm_grain_W_per_m_K": {"a": 2.4, "b": 2.5, "c": 2.5}, "frequency_below_which_heat_is_carried_in_100_nm_grains_cm-1": {"50%": 59, "90%": 199}, "percent_of_heat_by_the_lowest_three_branches_in_100_nm_grains": 72, "lattice_thermal_diffusivity_mm2_per_s": 1.2, "isochoric_heat_capacity_MJ_per_m3_K": 2.58, "heat_carriers": {"median_free_path_nm": 31, "median_speed_km_per_s": 3.0, "median_lifetime_ps": 8.7, "percent_of_heat_capacity_that_carries_half_the_heat": 0.52}, "frequency_below_which_heat_is_carried_cm-1": {"50%": 53, "90%": 138}, "percent_of_heat_by_frequency_cm-1": {"0 to 50": 44, "50 to 100": 41, "100 to 150": 6, "150 to 200": 2, "200 to 250": 1, "250 to 300": 1, "300 to 350": 1, "over 350": 5}, "percent_of_heat_by_branch": {"1": 36, "2": 26, "3": 18, "4": 2, "5": 1, "6": 1, "7 to 108": 17}, "modes_that_carry_the_most_heat": [{"branch": 1, "at": "q = (1/5, 1/9, −1/3)", "equivalent_wavevectors": 4, "frequency_cm-1": 31, "speed_km_per_s": 3.7, "lifetime_ps": 21, "percent_of_heat": 4.7}, {"branch": 1, "at": "q = (0, 1/9, 0)", "equivalent_wavevectors": 2, "frequency_cm-1": 21, "speed_km_per_s": 3.0, "lifetime_ps": 57, "percent_of_heat": 3.4}, {"branch": 1, "at": "q = (1/5, 1/9, 0)", "equivalent_wavevectors": 4, "frequency_cm-1": 34, "speed_km_per_s": 3.7, "lifetime_ps": 16, "percent_of_heat": 3.1}, {"branch": 1, "at": "q = (1/5, 0, 0)", "equivalent_wavevectors": 2, "frequency_cm-1": 25, "speed_km_per_s": 2.7, "lifetime_ps": 46, "percent_of_heat": 3.0}, {"branch": 2, "at": "q = (1/5, 1/9, −1/3)", "equivalent_wavevectors": 4, "frequency_cm-1": 37, "speed_km_per_s": 3.2, "lifetime_ps": 18, "percent_of_heat": 3.0}, {"branch": 1, "at": "q = (1/5, 0, −1/3)", "equivalent_wavevectors": 2, "frequency_cm-1": 31, "speed_km_per_s": 3.3, "lifetime_ps": 23, "percent_of_heat": 2.6}, {"branch": 1, "at": "q = (0, 1/9, 1/3)", "equivalent_wavevectors": 4, "frequency_cm-1": 33, "speed_km_per_s": 2.9, "lifetime_ps": 18, "percent_of_heat": 2.6}, {"branch": 2, "at": "q = (1/5, 1/9, 0)", "equivalent_wavevectors": 4, "frequency_cm-1": 40, "speed_km_per_s": 4.0, "lifetime_ps": 11, "percent_of_heat": 2.6}], "heat_capacity_weighted_anharmonic_linewidth_percent_of_frequency": 2.2, "cubic_forces_at_classical_thermal_displacements_percent_of_harmonic": 16, "four_phonon_percent_of_heat_carrying_phonons_scattering": 9, "tunnelling_percent_of_conductivity": 15}, "ground_state": {"method": "r²SCAN", "program": "dft", "energy_above_hull_meV_per_atom": 0, "magnetic_order": "none"}, "notes_on_the_results": {"notes": ["The direction of the lowest principal value lies 27° from the normal to b and c.", "The conductivity would be 9% higher without four-phonon scattering, and unchanged in the relaxation-time approximation.", "Our own correction for the longest sound waves, which phono3py's mesh samples poorly, gives 16% of the conductivity.", "The grains' walls are taken to scatter every phonon. The conductivity in grains includes 0.49 W/(m K) of tunnelling, which was calculated again with the walls' scattering added to the modes' widths. The values by axis within one grain include tunnelling.", "Tunnelling isn't calculated again for the mean values without four-phonon scattering and with one isotope of each element, but is held at 0.48 W/(m K).", "By the fitted force constants, the lowest optical mode at Γ is 76 cm⁻¹, with 85% of its kinetic energy on F (27% on F5 and 17% on F6) and 13% on Y; and the lowest mode of the waves that double the cell, at q = (1/2, 0, 0), is 48 cm⁻¹, moving the atoms mostly along b, with 42% of its kinetic energy on F, 33% on Y and 25% on Ge. A mode can be low because its atoms are heavy, so these shares needn't show which atom is held most loosely.", "A separate calculation of its harmonic spectrum, by frozen waves, found no imaginary mode at its own wavevectors.", "The remaining notes are on the crystal's structure and ground state.", "Learned potentials relaxed some other structures of this formula and put them higher, and DFT didn't calculate them, so one may still be lower."]}, "run_times": {"this_property": ["Drawing of randomly displaced supercells: 4 s on 4 vCPUs (Intel Xeon).", "r²SCAN single point, 74 runs: from 8 s (108 atoms, 4 k-points) to 51 s (144 atoms, 4 k-points) on 16 vCPUs, summing to 26 min.", "r²SCAN DFPT permittivity and Born charges with their ground state (36 atoms, 24 k-points, further k-points of its own for the field's response): 23 s on 16 vCPUs (AMD EPYC).", "phono3py and FourPhonon, phonon Boltzmann transport with three-phonon scattering and randomly sampled four-phonon processes, after a fit of force constants to given forces (36 atoms, 135 three-phonon q-points): 13 min on 16 vCPUs (AMD EPYC).", "Together these used 11 vCPU-hours."]}}